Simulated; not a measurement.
{"series": "Thermal ALD from Ni(EtCp)2 and Al(C2H5)3", "what_changes": "the film or its face", "about": "These values are gathered from the members' own records, and the series may have further members that aren't given here. A pair of members is compared in the methods that have both. The methods disagree on it if two put it in opposite orders, each by more than any stated margin, and it's otherwise too close to tell if one is within that margin. Signs are counted likewise. A percentage is null where the mean size is within the margin. Agreement between methods doesn't show that they're right.", "quantities": [{"quantity": "the lowest temperature at which one dose of the precursor by itself leaves a C atom a nm² in broken ligands, in K", "methods_and_checks": ["Our own mean-field simulations of thermal ALD on one face of the film, every 25 °C from 50 to 650 °C, with rate constants from plane-wave DFT: rev-vdW-DF2's structures and vibrations, and each functional's single points. Doses are 10 Pa of the precursor for 2 s and 100 Pa of each co-reactant for 10 s. optB88-vdW is close kin to rev-vdW-DF2, and RPBE has no dispersion, which can give a molecule a false barrier to landing. The model has only the film's own surface and buries free carbon only where a quantity says so, so it can miss the decomposition that ends a real window. It assumes that by-products never return, so that an uphill cycle can run, that a dose of Si or B limits itself, and that just one layer of a compound film can react in a cycle, and mixes freely. It also assumes that H and a co-reactant's own species don't crowd the precursor's, though in DFT's layers they do. Many windows rest on that, so a note gives rev-vdW-DF2's value with shared crowding where it differs. Each cycle has its own list of steps, whose choice can change a carbon-bearing precursor's growth hundreds of times, and decide whether there is any. A full layer can jam, since a step's products need their whole size in it, which can give a false lack of growth. Growth can be very sensitive to those sizes: making one residue 7% smaller cut one cycle's a hundredfold, and giving fragments that differ only in H their own sizes, in place of one, moved some onsets by over 200 K, in several functionals alike. Growth counts as the film's where it's near its composition, the precursor doesn't go on depositing with its residues, and no one foreign solid stays favoured, with over one atom a nm² of its foreign elements on the face, through all the doses (in unlimited growth, the precursor's) of the last cycle, or of most of the last ones where they swing. One usually is after some dose, so a real film may be impure. Growth doesn't count as self-limited where a longer dose of the precursor, or of a co-reactant with Al or Zn, was found to raise the deposit steeply, to several layers. All four functionals put every checked deposition from a halide, a carbonyl or RuO4 too far uphill, by about half of its enthalpy's mean size, so a lack of growth, or etching, may be false even where they agree. This model missed our pass mark against published processes (70% of each outcome right, and temperatures within 50 K, better than guessing their median and 75% in order). So did an earlier version, whose cases guided its changes. It ran at its own doses, on flat faces, and is fitted to no case, but wasn't built blind to any. Growth counted, self-limited or not, at any temperature that the paper tried, unless one foreign solid stayed favoured. The figures are rev-vdW-DF2's. Its new cases are too few for a pass. Of 6 processes that grew the metal, it grew it in 3, but all of those are just old cases with one more dose. In 6 that grew an oxide or a nitride, it grew no metal, but nothing else either. For 7 precursors, its temperatures of decomposition were a mean 219 K from the published ones (42% of the absolute temperature; +162 K with its sign), or 120 K (23%; +40 K) if their carbon can become graphite, against 85 K for guessing their median. Many of the published ones are only upper bounds, and one is disputed. On the old cases, which are no test of the changes, it grew the metal in 19 of the 24 that did (RPBE in 4, and rev-vdW-DF2 in 2 if every adsorbate crowds every other), and wrongly in 3 of the 11 that didn't. It was off by 78 K (16%; +58 K) in 18 lowest reported temperatures of growth, against 47 K for guessing, and by 267 K (50%; +255 K) in 8 of decomposition, or 126 K (24%; +37 K) with graphite, against 86 K. Temperatures outside 50 to 650 °C count as those ends, and without graphite 9 of the 15 precursors didn't decompose below 650 °C. Most of the processes that grew the metal burn the ligands of Ru, Rh or Ir, and none confirms the model's growth from a chloride, or of a silicide or an aluminide. The model also missed our pass mark on published processes for Co, Cu, Ni, Pt, W and four nitrides, with no silicide or aluminide among them. They were listed beforehand, but the model was then changed after runs on closely related cycles, and a few weren't calculated. In rev-vdW-DF2 it grew the metal in 13 of 15 that did (7 if every adsorbate crowds every other, and 4 in RPBE), though two of those were only a Cu precursor's own decomposition. The count stayed at 13 until more of nitrogen's steps were added, which made it 14, but that came after these results had been seen, so the gain is no test. It grew the metal in just 2 of 12 more that had been set aside as poorer tests. It grew a conducting nitride in 2 of 10 that did, and only from 450 °C. Of 28 that gave an oxide, another nitride or nothing, it wrongly grew the conductor in 11 (4 with that crowding), and nothing in 14. With O₂ or O₃ as the only co-reactant, all 12 processes of Co, Cu, Ni and W really gave oxides, but it gave the metal in 7. It was off by a mean 122 K (23% of the absolute temperature; +89 K with its sign) in 11 lowest reported temperatures of growth, most of all on the nitrides, against 79 K for guessing their median. In 11 temperatures of decomposition, many only bounds and none on Cu or Ni, it was off by 264 K (51%; +264 K), or 135 K (26%; +84 K) with graphite, against 66 K. Those figures count as 650 °C the 2 that didn't grow below that, and the 7 that didn't decompose (1 with graphite)."], "members": [{"member": "NiAl(100)", "note": "Perhaps lower in rev-vdW-DF2, r²SCAN+rVV10, optB88-vdW and RPBE. The precursor's carbon has no sink in the model's main runs, so any that stays shuts the face, and limits the growth by assumption. A lack of deposition by the precursor alone, or a window's upper end, is therefore no sign that it's stable. In the other limit, if its carbon can also become graphite with no barrier, which may be too easy, the precursor alone first goes on depositing at 400 °C in rev-vdW-DF2. Only bare C atoms and chains become graphite, so any other fragments can jam the face, and delay that by over 100 K.", "rev-vdW-DF2": 323.0, "r²SCAN+rVV10": 323.0, "optB88-vdW": 323.0, "RPBE": 323.0}, {"member": "NiAl(110)", "note": "None up to 923 K in rev-vdW-DF2 and RPBE. Perhaps lower in r²SCAN+rVV10. Any metal from the precursor by itself grows at this compound face's rates, though it would soon cover the face, so such growth may be false. The precursor's carbon has no sink in the model's main runs, so any that stays shuts the face, and limits the growth by assumption. A lack of deposition by the precursor alone, or a window's upper end, is therefore no sign that it's stable. In the other limit, if its carbon can also become graphite with no barrier, which may be too easy, the precursor alone first goes on depositing at 225 °C in rev-vdW-DF2. Only bare C atoms and chains become graphite, so any other fragments can jam the face, and delay that by over 100 K.", "r²SCAN+rVV10": 323.0, "optB88-vdW": 498.0}, {"member": "Ni₂Al₃(10-11)", "note": "None up to 923 K in RPBE. Perhaps lower in rev-vdW-DF2 and optB88-vdW. The precursor's carbon has no sink in the model's main runs, so any that stays shuts the face, and limits the growth by assumption. A lack of deposition by the precursor alone, or a window's upper end, is therefore no sign that it's stable. In the other limit, if its carbon can also become graphite with no barrier, which may be too easy, the precursor alone first goes on depositing at 400 °C in rev-vdW-DF2. Only bare C atoms and chains become graphite, so any other fragments can jam the face, and delay that by over 100 K.", "rev-vdW-DF2": 323.0, "r²SCAN+rVV10": 348.0, "optB88-vdW": 323.0}], "agreement": {"margin": 25.0, "all methods but RPBE": {"on_each_member's_sign": {"agree": 3, "disagree": 0}, "on_each_pair's_order": {"agree": 0, "disagree": 0, "too_close_to_tell": 3}}, "all methods": {"on_each_member's_sign": {"agree": 3, "disagree": 0}, "on_each_pair's_order": {"agree": 0, "disagree": 0, "too_close_to_tell": 3}}, "optB88-vdW against r²SCAN+rVV10": {"on_each_member's_sign": {"agree": 3, "disagree": 0}, "on_each_pair's_order": {"agree": 0, "disagree": 0, "too_close_to_tell": 3}, "mean_difference": 50.0, "mean_absolute_difference_as_percent_of_the_mean_size": 20.1, "mean_absolute_difference_in_changes_between_members_as_percent_of_their_mean_size": null}, "rev-vdW-DF2 against r²SCAN+rVV10": {"on_each_member's_sign": {"agree": 2, "disagree": 0}, "on_each_pair's_order": {"agree": 0, "disagree": 0, "too_close_to_tell": 1}, "mean_difference": -12.5, "mean_absolute_difference_as_percent_of_the_mean_size": 3.7, "mean_absolute_difference_in_changes_between_members_as_percent_of_their_mean_size": null}}}, {"quantity": "the lowest temperature at which the precursor by itself goes on depositing if its carbon can also become graphite with no barrier, in K", "methods_and_checks": ["Our own mean-field simulations of thermal ALD on one face of the film, every 25 °C from 50 to 650 °C, with rate constants from plane-wave DFT: rev-vdW-DF2's structures and vibrations, and each functional's single points. Doses are 10 Pa of the precursor for 2 s and 100 Pa of each co-reactant for 10 s. optB88-vdW is close kin to rev-vdW-DF2, and RPBE has no dispersion, which can give a molecule a false barrier to landing. The model has only the film's own surface and buries free carbon only where a quantity says so, so it can miss the decomposition that ends a real window. It assumes that by-products never return, so that an uphill cycle can run, that a dose of Si or B limits itself, and that just one layer of a compound film can react in a cycle, and mixes freely. It also assumes that H and a co-reactant's own species don't crowd the precursor's, though in DFT's layers they do. Many windows rest on that, so a note gives rev-vdW-DF2's value with shared crowding where it differs. Each cycle has its own list of steps, whose choice can change a carbon-bearing precursor's growth hundreds of times, and decide whether there is any. A full layer can jam, since a step's products need their whole size in it, which can give a false lack of growth. Growth can be very sensitive to those sizes: making one residue 7% smaller cut one cycle's a hundredfold, and giving fragments that differ only in H their own sizes, in place of one, moved some onsets by over 200 K, in several functionals alike. Growth counts as the film's where it's near its composition, the precursor doesn't go on depositing with its residues, and no one foreign solid stays favoured, with over one atom a nm² of its foreign elements on the face, through all the doses (in unlimited growth, the precursor's) of the last cycle, or of most of the last ones where they swing. One usually is after some dose, so a real film may be impure. Growth doesn't count as self-limited where a longer dose of the precursor, or of a co-reactant with Al or Zn, was found to raise the deposit steeply, to several layers. All four functionals put every checked deposition from a halide, a carbonyl or RuO4 too far uphill, by about half of its enthalpy's mean size, so a lack of growth, or etching, may be false even where they agree. This model missed our pass mark against published processes (70% of each outcome right, and temperatures within 50 K, better than guessing their median and 75% in order). So did an earlier version, whose cases guided its changes. It ran at its own doses, on flat faces, and is fitted to no case, but wasn't built blind to any. Growth counted, self-limited or not, at any temperature that the paper tried, unless one foreign solid stayed favoured. The figures are rev-vdW-DF2's. Its new cases are too few for a pass. Of 6 processes that grew the metal, it grew it in 3, but all of those are just old cases with one more dose. In 6 that grew an oxide or a nitride, it grew no metal, but nothing else either. For 7 precursors, its temperatures of decomposition were a mean 219 K from the published ones (42% of the absolute temperature; +162 K with its sign), or 120 K (23%; +40 K) if their carbon can become graphite, against 85 K for guessing their median. Many of the published ones are only upper bounds, and one is disputed. On the old cases, which are no test of the changes, it grew the metal in 19 of the 24 that did (RPBE in 4, and rev-vdW-DF2 in 2 if every adsorbate crowds every other), and wrongly in 3 of the 11 that didn't. It was off by 78 K (16%; +58 K) in 18 lowest reported temperatures of growth, against 47 K for guessing, and by 267 K (50%; +255 K) in 8 of decomposition, or 126 K (24%; +37 K) with graphite, against 86 K. Temperatures outside 50 to 650 °C count as those ends, and without graphite 9 of the 15 precursors didn't decompose below 650 °C. Most of the processes that grew the metal burn the ligands of Ru, Rh or Ir, and none confirms the model's growth from a chloride, or of a silicide or an aluminide. The model also missed our pass mark on published processes for Co, Cu, Ni, Pt, W and four nitrides, with no silicide or aluminide among them. They were listed beforehand, but the model was then changed after runs on closely related cycles, and a few weren't calculated. In rev-vdW-DF2 it grew the metal in 13 of 15 that did (7 if every adsorbate crowds every other, and 4 in RPBE), though two of those were only a Cu precursor's own decomposition. The count stayed at 13 until more of nitrogen's steps were added, which made it 14, but that came after these results had been seen, so the gain is no test. It grew the metal in just 2 of 12 more that had been set aside as poorer tests. It grew a conducting nitride in 2 of 10 that did, and only from 450 °C. Of 28 that gave an oxide, another nitride or nothing, it wrongly grew the conductor in 11 (4 with that crowding), and nothing in 14. With O₂ or O₃ as the only co-reactant, all 12 processes of Co, Cu, Ni and W really gave oxides, but it gave the metal in 7. It was off by a mean 122 K (23% of the absolute temperature; +89 K with its sign) in 11 lowest reported temperatures of growth, most of all on the nitrides, against 79 K for guessing their median. In 11 temperatures of decomposition, many only bounds and none on Cu or Ni, it was off by 264 K (51%; +264 K), or 135 K (26%; +84 K) with graphite, against 66 K. Those figures count as 650 °C the 2 that didn't grow below that, and the 7 that didn't decompose (1 with graphite)."], "members": [{"member": "NiAl(100)", "note": "No temperature can be given in RPBE. With shared crowding, none. The precursor's carbon has no sink in the model's main runs, so any that stays shuts the face, and limits the growth by assumption. A lack of deposition by the precursor alone, or a window's upper end, is therefore no sign that it's stable. In the other limit, if its carbon can also become graphite with no barrier, which may be too easy, the precursor alone first goes on depositing at 400 °C in rev-vdW-DF2. Only bare C atoms and chains become graphite, so any other fragments can jam the face, and delay that by over 100 K.", "rev-vdW-DF2": 673.0, "r²SCAN+rVV10": 723.0, "optB88-vdW": 673.0}, {"member": "NiAl(110)", "note": "No temperature can be given in RPBE. Any metal from the precursor by itself grows at this compound face's rates, though it would soon cover the face, so such growth may be false. The precursor's carbon has no sink in the model's main runs, so any that stays shuts the face, and limits the growth by assumption. A lack of deposition by the precursor alone, or a window's upper end, is therefore no sign that it's stable. In the other limit, if its carbon can also become graphite with no barrier, which may be too easy, the precursor alone first goes on depositing at 225 °C in rev-vdW-DF2. Only bare C atoms and chains become graphite, so any other fragments can jam the face, and delay that by over 100 K.", "rev-vdW-DF2": 498.0, "r²SCAN+rVV10": 623.0, "optB88-vdW": 523.0}, {"member": "Ni₂Al₃(10-11)", "note": "No temperature can be given in RPBE. With shared crowding, none. The precursor's carbon has no sink in the model's main runs, so any that stays shuts the face, and limits the growth by assumption. A lack of deposition by the precursor alone, or a window's upper end, is therefore no sign that it's stable. In the other limit, if its carbon can also become graphite with no barrier, which may be too easy, the precursor alone first goes on depositing at 400 °C in rev-vdW-DF2. Only bare C atoms and chains become graphite, so any other fragments can jam the face, and delay that by over 100 K.", "rev-vdW-DF2": 673.0, "r²SCAN+rVV10": 723.0, "optB88-vdW": 673.0}], "agreement": {"margin": 25.0, "all methods": {"on_each_member's_sign": {"agree": 3, "disagree": 0}, "on_each_pair's_order": {"agree": 2, "disagree": 0, "too_close_to_tell": 1}}, "r²SCAN+rVV10 against rev-vdW-DF2": {"on_each_member's_sign": {"agree": 3, "disagree": 0}, "on_each_pair's_order": {"agree": 2, "disagree": 0, "too_close_to_tell": 1}, "mean_difference": 75.0, "mean_absolute_difference_as_percent_of_the_mean_size": 12.2, "mean_absolute_difference_in_changes_between_members_as_percent_of_their_mean_size": 42.9}, "optB88-vdW against rev-vdW-DF2": {"on_each_member's_sign": {"agree": 3, "disagree": 0}, "on_each_pair's_order": {"agree": 2, "disagree": 0, "too_close_to_tell": 1}, "mean_difference": 8.33, "mean_absolute_difference_as_percent_of_the_mean_size": 1.4, "mean_absolute_difference_in_changes_between_members_as_percent_of_their_mean_size": 14.3}}}, {"quantity": "the width of the film's window of self-limited growth up to 400 °C, in K (25 for each temperature in it)", "methods_and_checks": ["Our own mean-field simulations of thermal ALD on one face of the film, every 25 °C from 50 to 650 °C, with rate constants from plane-wave DFT: rev-vdW-DF2's structures and vibrations, and each functional's single points. Doses are 10 Pa of the precursor for 2 s and 100 Pa of each co-reactant for 10 s. optB88-vdW is close kin to rev-vdW-DF2, and RPBE has no dispersion, which can give a molecule a false barrier to landing. The model has only the film's own surface and buries free carbon only where a quantity says so, so it can miss the decomposition that ends a real window. It assumes that by-products never return, so that an uphill cycle can run, that a dose of Si or B limits itself, and that just one layer of a compound film can react in a cycle, and mixes freely. It also assumes that H and a co-reactant's own species don't crowd the precursor's, though in DFT's layers they do. Many windows rest on that, so a note gives rev-vdW-DF2's value with shared crowding where it differs. Each cycle has its own list of steps, whose choice can change a carbon-bearing precursor's growth hundreds of times, and decide whether there is any. A full layer can jam, since a step's products need their whole size in it, which can give a false lack of growth. Growth can be very sensitive to those sizes: making one residue 7% smaller cut one cycle's a hundredfold, and giving fragments that differ only in H their own sizes, in place of one, moved some onsets by over 200 K, in several functionals alike. Growth counts as the film's where it's near its composition, the precursor doesn't go on depositing with its residues, and no one foreign solid stays favoured, with over one atom a nm² of its foreign elements on the face, through all the doses (in unlimited growth, the precursor's) of the last cycle, or of most of the last ones where they swing. One usually is after some dose, so a real film may be impure. Growth doesn't count as self-limited where a longer dose of the precursor, or of a co-reactant with Al or Zn, was found to raise the deposit steeply, to several layers. All four functionals put every checked deposition from a halide, a carbonyl or RuO4 too far uphill, by about half of its enthalpy's mean size, so a lack of growth, or etching, may be false even where they agree. This model missed our pass mark against published processes (70% of each outcome right, and temperatures within 50 K, better than guessing their median and 75% in order). So did an earlier version, whose cases guided its changes. It ran at its own doses, on flat faces, and is fitted to no case, but wasn't built blind to any. Growth counted, self-limited or not, at any temperature that the paper tried, unless one foreign solid stayed favoured. The figures are rev-vdW-DF2's. Its new cases are too few for a pass. Of 6 processes that grew the metal, it grew it in 3, but all of those are just old cases with one more dose. In 6 that grew an oxide or a nitride, it grew no metal, but nothing else either. For 7 precursors, its temperatures of decomposition were a mean 219 K from the published ones (42% of the absolute temperature; +162 K with its sign), or 120 K (23%; +40 K) if their carbon can become graphite, against 85 K for guessing their median. Many of the published ones are only upper bounds, and one is disputed. On the old cases, which are no test of the changes, it grew the metal in 19 of the 24 that did (RPBE in 4, and rev-vdW-DF2 in 2 if every adsorbate crowds every other), and wrongly in 3 of the 11 that didn't. It was off by 78 K (16%; +58 K) in 18 lowest reported temperatures of growth, against 47 K for guessing, and by 267 K (50%; +255 K) in 8 of decomposition, or 126 K (24%; +37 K) with graphite, against 86 K. Temperatures outside 50 to 650 °C count as those ends, and without graphite 9 of the 15 precursors didn't decompose below 650 °C. Most of the processes that grew the metal burn the ligands of Ru, Rh or Ir, and none confirms the model's growth from a chloride, or of a silicide or an aluminide. The model also missed our pass mark on published processes for Co, Cu, Ni, Pt, W and four nitrides, with no silicide or aluminide among them. They were listed beforehand, but the model was then changed after runs on closely related cycles, and a few weren't calculated. In rev-vdW-DF2 it grew the metal in 13 of 15 that did (7 if every adsorbate crowds every other, and 4 in RPBE), though two of those were only a Cu precursor's own decomposition. The count stayed at 13 until more of nitrogen's steps were added, which made it 14, but that came after these results had been seen, so the gain is no test. It grew the metal in just 2 of 12 more that had been set aside as poorer tests. It grew a conducting nitride in 2 of 10 that did, and only from 450 °C. Of 28 that gave an oxide, another nitride or nothing, it wrongly grew the conductor in 11 (4 with that crowding), and nothing in 14. With O₂ or O₃ as the only co-reactant, all 12 processes of Co, Cu, Ni and W really gave oxides, but it gave the metal in 7. It was off by a mean 122 K (23% of the absolute temperature; +89 K with its sign) in 11 lowest reported temperatures of growth, most of all on the nitrides, against 79 K for guessing their median. In 11 temperatures of decomposition, many only bounds and none on Cu or Ni, it was off by 264 K (51%; +264 K), or 135 K (26%; +84 K) with graphite, against 66 K. Those figures count as 650 °C the 2 that didn't grow below that, and the 7 that didn't decompose (1 with graphite)."], "members": [{"member": "NiAl(100)", "note": "The precursor's carbon has no sink in the model's main runs, so any that stays shuts the face, and limits the growth by assumption. A lack of deposition by the precursor alone, or a window's upper end, is therefore no sign that it's stable. In the other limit, if its carbon can also become graphite with no barrier, which may be too easy, the precursor alone first goes on depositing at 400 °C in rev-vdW-DF2. Only bare C atoms and chains become graphite, so any other fragments can jam the face, and delay that by over 100 K.", "rev-vdW-DF2": 0.0, "r²SCAN+rVV10": 0.0, "optB88-vdW": 0.0, "RPBE": 0.0}, {"member": "NiAl(110)", "note": "Any metal from the precursor by itself grows at this compound face's rates, though it would soon cover the face, so such growth may be false. The precursor's carbon has no sink in the model's main runs, so any that stays shuts the face, and limits the growth by assumption. A lack of deposition by the precursor alone, or a window's upper end, is therefore no sign that it's stable. In the other limit, if its carbon can also become graphite with no barrier, which may be too easy, the precursor alone first goes on depositing at 225 °C in rev-vdW-DF2. Only bare C atoms and chains become graphite, so any other fragments can jam the face, and delay that by over 100 K.", "rev-vdW-DF2": 0.0, "r²SCAN+rVV10": 0.0, "optB88-vdW": 0.0, "RPBE": 0.0}, {"member": "Ni₂Al₃(10-11)", "note": "The precursor's carbon has no sink in the model's main runs, so any that stays shuts the face, and limits the growth by assumption. A lack of deposition by the precursor alone, or a window's upper end, is therefore no sign that it's stable. In the other limit, if its carbon can also become graphite with no barrier, which may be too easy, the precursor alone first goes on depositing at 400 °C in rev-vdW-DF2. Only bare C atoms and chains become graphite, so any other fragments can jam the face, and delay that by over 100 K.", "rev-vdW-DF2": 0.0, "r²SCAN+rVV10": 0.0, "optB88-vdW": 0.0, "RPBE": 0.0}], "agreement": {"margin": 25.0, "all methods but RPBE": {"on_each_member's_sign": {"agree": 0, "disagree": 0, "too_close_to_tell": 3}, "on_each_pair's_order": {"agree": 0, "disagree": 0, "too_close_to_tell": 3}}, "all methods": {"on_each_member's_sign": {"agree": 0, "disagree": 0, "too_close_to_tell": 3}, "on_each_pair's_order": {"agree": 0, "disagree": 0, "too_close_to_tell": 3}}, "r²SCAN+rVV10 against rev-vdW-DF2": {"on_each_member's_sign": {"agree": 0, "disagree": 0, "too_close_to_tell": 3}, "on_each_pair's_order": {"agree": 0, "disagree": 0, "too_close_to_tell": 3}, "mean_difference": 0.0, "mean_absolute_difference_as_percent_of_the_mean_size": null, "mean_absolute_difference_in_changes_between_members_as_percent_of_their_mean_size": null}, "optB88-vdW against rev-vdW-DF2": {"on_each_member's_sign": {"agree": 0, "disagree": 0, "too_close_to_tell": 3}, "on_each_pair's_order": {"agree": 0, "disagree": 0, "too_close_to_tell": 3}, "mean_difference": 0.0, "mean_absolute_difference_as_percent_of_the_mean_size": null, "mean_absolute_difference_in_changes_between_members_as_percent_of_their_mean_size": null}, "RPBE against rev-vdW-DF2": {"on_each_member's_sign": {"agree": 0, "disagree": 0, "too_close_to_tell": 3}, "on_each_pair's_order": {"agree": 0, "disagree": 0, "too_close_to_tell": 3}, "mean_difference": 0.0, "mean_absolute_difference_as_percent_of_the_mean_size": null, "mean_absolute_difference_in_changes_between_members_as_percent_of_their_mean_size": null}}}]}